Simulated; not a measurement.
{"series": "Reactions of Ru(dmpd)2, by its Ru–dmpd, at models of a dielectric's sites", "what_changes": "the site", "about": "These values are gathered from the members' own records, and the series may have further members that aren't given here. A pair of members is compared in the methods that have both. The methods disagree on it if two put it in opposite orders, each by more than any stated margin, and it's otherwise too close to tell if one is within that margin. Signs are counted likewise. A percentage is null where the mean size is within the margin. Agreement between methods doesn't show that they're right.", "quantities": [{"quantity": "the reaction's enthalpy at 298 K, in kJ/mol", "methods_and_checks": ["Single points in def2-TZVPD in PySCF, on ωB97X-D3(BJ) structures (or in a few cases ωB97X-V's) that the learned potential OrbMol-v2 proposed, with harmonic thermal terms. Each is one reaction of free molecules in the gas, which was listed by rule, and the pair may react faster in another way. Against measurements on small molecules, ωB97M-V missed three of our five marks. Its reaction enthalpies are off by 7 kJ/mol on average (8%) in 27 cases with no transition metal, which passed, and by 20 (24%) in 14 with one, which missed. Its 16 rates of abstraction are off threefold on average, which passed. Its 12 other rates are off twentyfold, and their changes between like cases by 106%, which missed. The worst are its only two of transition metals: Ti(NMe2)4 with NH3 is ten million times too slow, for no known reason, and Fe(CO)4 with H2, which changes spin, 20,000 times too fast. Its 20 activation energies are off by 7 kJ/mol (42%), which missed. In that order CCSD(T), which lacks that Ti case, is off by 6%, 16%, elevenfold, eightfold and 21%. Four more cases have no calculated rate. Nearly all the rates are of silanes and germanes, and none is of Mo, W, Ru, Rh or Ir, nor of an exchange between centres, a silylation, an addition to an oxo or a transfer of O. The second reactant is a small molecule that stands for one site of a surface, and its other groups only cap the bonds that would go on into the solid. It's free in the gas, so it lacks the solid's stiffness, crowding and neighbouring sites, and a cap that bends round and binds can set a value or a trend. Each molecule is taken as a monomer, though some dimerise, as many of Al's do. No site's model was checked against a measurement on a surface. So a small difference between two sites may be chance."], "members": [{"member": "a hydride on nitride (silicon nitride, as SiH(NH2)3), at its Si–H: Ru(dmpd)2 + SiH(NH2)3 → RuH(dmpd) + Si(NH2)3(CH(C(CH2)(CH3))2) (dmpd is 2,4-dimethylpentadienyl, C7H11)", "ωB97M-V": 235.2, "PW6B95-D3(BJ)": 241.3, "PBE0-D3(BJ)": 237.4, "r²SCAN-D4": 243.4}, {"member": "a phenolic hydroxyl (an oxidised carbon mask, or a resist, as C6H5OH), at its H–OC6H5: Ru(dmpd)2 + C6H5OH → Ru(OC6H5)(dmpd) + Hdmpd (dmpd is 2,4-dimethylpentadienyl, C7H11)", "note": "In the product the new group has bent back and binds the metal again (Ru–C 2.26 Å, order 0.20; Ru–C 2.35 Å, order 0.30), which lowers its enthalpy and entropy. A surface may not allow that, unless it's by a neighbouring group of the site itself. Its own record has other doubts.", "ωB97M-V": 120.5, "PW6B95-D3(BJ)": 114.5, "PBE0-D3(BJ)": 121.8, "r²SCAN-D4": 112.0}, {"member": "a silanol on nitride (silicon nitride, as Si(OH)(NH2)3), at its H–OSi(NH2)3: Ru(dmpd)2 + Si(OH)(NH2)3 → Ru(OSi(NH2)3)(dmpd) + Hdmpd (dmpd is 2,4-dimethylpentadienyl, C7H11)", "note": "In the product the new group has bent back and binds the metal again (Ru–N 2.19 Å, order 0.38), which lowers its enthalpy and entropy. A surface may not allow that, unless it's by a neighbouring group of the site itself.", "ωB97M-V": 85.1, "PW6B95-D3(BJ)": 82.7, "PBE0-D3(BJ)": 88.7, "r²SCAN-D4": 81.2}, {"member": "a silanol, in a model with no Si–H (silica, as Si(OH)4), at its H–OSi(OH)3: Ru(dmpd)2 + Si(OH)4 → Ru(OSi(OH)3)(dmpd) + Hdmpd (dmpd is 2,4-dimethylpentadienyl, C7H11)", "note": "In the product the new group has bent back and binds the metal again (Ru–O 2.22 Å, order 0.22), which lowers its enthalpy and entropy. A surface may not allow that, unless it's by a neighbouring group of the site itself. Its own record has other doubts.", "ωB97M-V": 114.1, "PW6B95-D3(BJ)": 111.5, "PBE0-D3(BJ)": 121.5, "r²SCAN-D4": 111.0}, {"member": "an amino group (silicon nitride, as Si(NH2)4), at its H–NHSi(NH2)3: Ru(dmpd)2 + Si(NH2)4 → Ru(NHSi(NH2)3)(dmpd) + Hdmpd (dmpd is 2,4-dimethylpentadienyl, C7H11)", "note": "In the product the new group has bent back and binds the metal again (Ru–N 2.21 Å, order 0.36), which lowers its enthalpy and entropy. A surface may not allow that, unless it's by a neighbouring group of the site itself.", "ωB97M-V": 90.3, "PW6B95-D3(BJ)": 87.5, "PBE0-D3(BJ)": 90.2, "r²SCAN-D4": 87.5}, {"member": "an amino group (silicon nitride, as Si(NH2)4), at its Si–NH2: Ru(dmpd)2 + Si(NH2)4 → Ru(dmpd)(NH2) + Si(NH2)3(CH(C(CH2)(CH3))2) (dmpd is 2,4-dimethylpentadienyl, C7H11)", "note": "Its own record has doubts.", "ωB97M-V": 250.5, "PW6B95-D3(BJ)": 247.2, "PBE0-D3(BJ)": 243.9, "r²SCAN-D4": 246.9}], "agreement": {"margin": 4.0, "all methods": {"on_each_member's_sign": {"agree": 6, "disagree": 0}, "on_each_pair's_order": {"agree": 12, "disagree": 0, "too_close_to_tell": 3}}, "PW6B95-D3(BJ) against ωB97M-V": {"on_each_member's_sign": {"agree": 6, "disagree": 0}, "on_each_pair's_order": {"agree": 14, "disagree": 0, "too_close_to_tell": 1}, "mean_difference": -1.83, "mean_absolute_difference_as_percent_of_the_mean_size": 2.6, "mean_absolute_difference_in_changes_between_members_as_percent_of_their_mean_size": 5.0}, "PBE0-D3(BJ) against ωB97M-V": {"on_each_member's_sign": {"agree": 6, "disagree": 0}, "on_each_pair's_order": {"agree": 13, "disagree": 0, "too_close_to_tell": 2}, "mean_difference": 1.3, "mean_absolute_difference_as_percent_of_the_mean_size": 2.4, "mean_absolute_difference_in_changes_between_members_as_percent_of_their_mean_size": 6.5}, "r²SCAN-D4 against ωB97M-V": {"on_each_member's_sign": {"agree": 6, "disagree": 0}, "on_each_pair's_order": {"agree": 13, "disagree": 0, "too_close_to_tell": 2}, "mean_difference": -2.28, "mean_absolute_difference_as_percent_of_the_mean_size": 3.4, "mean_absolute_difference_in_changes_between_members_as_percent_of_their_mean_size": 6.9}}}, {"quantity": "the enthalpy of the fastest path's highest saddle over the free reactants at 298 K, in kJ/mol", "methods_and_checks": ["Single points in def2-TZVPD in PySCF, on ωB97X-D3(BJ) structures (or in a few cases ωB97X-V's) that the learned potential OrbMol-v2 proposed, with harmonic thermal terms. Each is one reaction of free molecules in the gas, which was listed by rule, and the pair may react faster in another way. Against measurements on small molecules, ωB97M-V missed three of our five marks. Its reaction enthalpies are off by 7 kJ/mol on average (8%) in 27 cases with no transition metal, which passed, and by 20 (24%) in 14 with one, which missed. Its 16 rates of abstraction are off threefold on average, which passed. Its 12 other rates are off twentyfold, and their changes between like cases by 106%, which missed. The worst are its only two of transition metals: Ti(NMe2)4 with NH3 is ten million times too slow, for no known reason, and Fe(CO)4 with H2, which changes spin, 20,000 times too fast. Its 20 activation energies are off by 7 kJ/mol (42%), which missed. In that order CCSD(T), which lacks that Ti case, is off by 6%, 16%, elevenfold, eightfold and 21%. Four more cases have no calculated rate. Nearly all the rates are of silanes and germanes, and none is of Mo, W, Ru, Rh or Ir, nor of an exchange between centres, a silylation, an addition to an oxo or a transfer of O. The second reactant is a small molecule that stands for one site of a surface, and its other groups only cap the bonds that would go on into the solid. It's free in the gas, so it lacks the solid's stiffness, crowding and neighbouring sites, and a cap that bends round and binds can set a value or a trend. Each molecule is taken as a monomer, though some dimerise, as many of Al's do. No site's model was checked against a measurement on a surface. So a small difference between two sites may be chance."], "members": [{"member": "a hydride on nitride (silicon nitride, as SiH(NH2)3), at its Si–H: Ru(dmpd)2 + SiH(NH2)3 → RuH(dmpd) + Si(NH2)3(CH(C(CH2)(CH3))2) (dmpd is 2,4-dimethylpentadienyl, C7H11)", "note": "The highest saddle is also held by another of the model's groups (Ru–N 2.22 Å, order 0.32). Unless that is a neighbouring group of the site itself, a surface may not offer it, so the saddle may lie too low.", "ωB97M-V": 152.2, "PW6B95-D3(BJ)": 154.0, "PBE0-D3(BJ)": 155.1, "r²SCAN-D4": 158.0}, {"member": "a phenolic hydroxyl (an oxidised carbon mask, or a resist, as C6H5OH), at its H–OC6H5: Ru(dmpd)2 + C6H5OH → Ru(OC6H5)(dmpd) + Hdmpd (dmpd is 2,4-dimethylpentadienyl, C7H11)", "note": "Its own record has doubts.", "ωB97M-V": 60.1, "PW6B95-D3(BJ)": 59.9, "PBE0-D3(BJ)": 51.0, "r²SCAN-D4": 32.6}, {"member": "a silanol on nitride (silicon nitride, as Si(OH)(NH2)3), at its H–OSi(NH2)3: Ru(dmpd)2 + Si(OH)(NH2)3 → Ru(OSi(NH2)3)(dmpd) + Hdmpd (dmpd is 2,4-dimethylpentadienyl, C7H11)", "ωB97M-V": 63.6, "PW6B95-D3(BJ)": 61.5, "PBE0-D3(BJ)": 52.3, "r²SCAN-D4": 33.9}, {"member": "a silanol, in a model with no Si–H (silica, as Si(OH)4), at its H–OSi(OH)3: Ru(dmpd)2 + Si(OH)4 → Ru(OSi(OH)3)(dmpd) + Hdmpd (dmpd is 2,4-dimethylpentadienyl, C7H11)", "note": "Its own record has doubts.", "ωB97M-V": 56.6, "PW6B95-D3(BJ)": 54.4, "PBE0-D3(BJ)": 47.0, "r²SCAN-D4": 28.9}, {"member": "an amino group (silicon nitride, as Si(NH2)4), at its H–NHSi(NH2)3: Ru(dmpd)2 + Si(NH2)4 → Ru(NHSi(NH2)3)(dmpd) + Hdmpd (dmpd is 2,4-dimethylpentadienyl, C7H11)", "ωB97M-V": 89.1, "PW6B95-D3(BJ)": 81.9, "PBE0-D3(BJ)": 66.6, "r²SCAN-D4": 51.1}, {"member": "an amino group (silicon nitride, as Si(NH2)4), at its Si–NH2: Ru(dmpd)2 + Si(NH2)4 → Ru(dmpd)(NH2) + Si(NH2)3(CH(C(CH2)(CH3))2) (dmpd is 2,4-dimethylpentadienyl, C7H11)", "note": "The highest saddle is also held by another of the model's groups (Ru–N 2.17 Å, order 0.40). Unless that is a neighbouring group of the site itself, a surface may not offer it, so the saddle may lie too low. Its own record has other doubts.", "ωB97M-V": 174.3, "PW6B95-D3(BJ)": 173.9, "PBE0-D3(BJ)": 176.2, "r²SCAN-D4": 188.3}], "agreement": {"margin": 4.0, "all methods": {"on_each_member's_sign": {"agree": 6, "disagree": 0}, "on_each_pair's_order": {"agree": 13, "disagree": 0, "too_close_to_tell": 2}}, "PW6B95-D3(BJ) against ωB97M-V": {"on_each_member's_sign": {"agree": 6, "disagree": 0}, "on_each_pair's_order": {"agree": 13, "disagree": 0, "too_close_to_tell": 2}, "mean_difference": -1.72, "mean_absolute_difference_as_percent_of_the_mean_size": 2.3, "mean_absolute_difference_in_changes_between_members_as_percent_of_their_mean_size": 5.9}, "PBE0-D3(BJ) against ωB97M-V": {"on_each_member's_sign": {"agree": 6, "disagree": 0}, "on_each_pair's_order": {"agree": 13, "disagree": 0, "too_close_to_tell": 2}, "mean_difference": -7.95, "mean_absolute_difference_as_percent_of_the_mean_size": 9.6, "mean_absolute_difference_in_changes_between_members_as_percent_of_their_mean_size": 18.8}, "r²SCAN-D4 against ωB97M-V": {"on_each_member's_sign": {"agree": 6, "disagree": 0}, "on_each_pair's_order": {"agree": 13, "disagree": 0, "too_close_to_tell": 2}, "mean_difference": -17.2, "mean_absolute_difference_as_percent_of_the_mean_size": 23.9, "mean_absolute_difference_in_changes_between_members_as_percent_of_their_mean_size": 41.2}}}]}